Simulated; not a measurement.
{"series": "Local modes of S_O–H_i in monoclinic HfO₂, by charge", "what_changes": "the charge", "about": "These values are gathered from the members' own records, and the series may have further members that aren't given here. A pair of members is compared in the methods that have both. The methods disagree on it if two put it in opposite orders, each by more than any stated margin, and it's otherwise too close to tell if one is within that margin. Signs are counted likewise. A percentage is null where the mean size is within the margin. Agreement between methods doesn't show that they're right.", "quantities": [{"quantity": "the harmonic wavenumber of the highest local vibrational mode of the defect's light atoms and their neighbours, in cm⁻¹", "methods_and_checks": ["Plane-wave PAW DFT in VASP, by finite displacements, in cells of 64 to 224 sites. Each method relaxes the defect itself, on one fixed lattice. A mode counts as local only outside the host's phonon bands, so a defect with none may still vibrate faster than one whose mode lies in a gap between them. Another method's value is for the mode that is highest in r²SCAN, though it may not be that method's own highest. It's r²SCAN's value times their ratio, which may be from a smaller cell or fewer k-points. A small v is a vacancy. For modes of H, r²SCAN passed a check against 43 measured lines, mostly stretches, in Si, Ge, III–V and II–VI compounds and oxides. Taking the anharmonic fundamental where one is given, it was 3.3% off on average and 12% at worst, and its changes between defects in one host were 15% off, with the right sign in all 61 that were over 3%. Ten of those stretches have only a harmonic value, which was 5% too high on average. With the same anharmonic shifts, HSE06 was about 4% off (mostly too high), PBEsol 6% (mostly too low) and RPBE 3%."], "members": [{"member": "-1", "note": "In r²SCAN it lies 97% above the host's phonon bands. The light atom with the largest share is H (98%), which is nearest to Hf at 1.91 Å and Hf at 2.05 Å.", "r²SCAN": 1613.0, "HSE06": 1614.0, "PBEsol": 1580.0, "RPBE": 1628.0}, {"member": "+1", "note": "In r²SCAN it lies 334% above the host's phonon bands. The light atom with the largest share is H (94%), which is nearest to O at 0.97 Å and Hf at 2.43 Å.", "r²SCAN": 3557.0, "HSE06": 3615.0, "PBEsol": 3329.0, "RPBE": 3482.0}, {"member": "+3", "note": "In r²SCAN it lies 328% above the host's phonon bands. The light atom with the largest share is H (94%), which is nearest to O at 0.98 Å and Hf at 2.39 Å.", "r²SCAN": 3511.0, "HSE06": 3579.0, "PBEsol": 3260.0, "RPBE": 3433.0}], "agreement": {"margin": 10.0, "all methods": {"on_each_member's_sign": {"agree": 3, "disagree": 0}, "on_each_pair's_order": {"agree": 3, "disagree": 0}}, "HSE06 against r²SCAN": {"on_each_member's_sign": {"agree": 3, "disagree": 0}, "on_each_pair's_order": {"agree": 3, "disagree": 0}, "mean_difference": 42.3, "mean_absolute_difference_as_percent_of_the_mean_size": 1.5, "mean_absolute_difference_in_changes_between_members_as_percent_of_their_mean_size": 3.4}, "PBEsol against r²SCAN": {"on_each_member's_sign": {"agree": 3, "disagree": 0}, "on_each_pair's_order": {"agree": 3, "disagree": 0}, "mean_difference": -171.0, "mean_absolute_difference_as_percent_of_the_mean_size": 5.9, "mean_absolute_difference_in_changes_between_members_as_percent_of_their_mean_size": 11.2}, "RPBE against r²SCAN": {"on_each_member's_sign": {"agree": 3, "disagree": 0}, "on_each_pair's_order": {"agree": 3, "disagree": 0}, "mean_difference": -46.0, "mean_absolute_difference_as_percent_of_the_mean_size": 1.9, "mean_absolute_difference_in_changes_between_members_as_percent_of_their_mean_size": 4.8}}}]}